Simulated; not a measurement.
{"formula": "CuNb3Se6", "space_group": "P6_3/mcm", "property": "orbital make-up of the electronic states", "method": {"name": "r²SCAN, with Löwdin's projections of the states", "program": "our DFT code", "known_error": "In our tests on 61 crystals, our DFT code and VASP agreed within 0.05 eV on a centre and 1 point on a share nine times in ten, but another choice of orbitals often changes a share by 10 to 60% of itself, and typically moves a centre by 0.1 eV, or by 0.3 for an early metal's d and 0.7 for a metal's p."}, "notes": ["Our DFT code projects the states on free atoms' orbitals, made orthogonal by Löwdin's method, and our own script averages over energy, so counts and shares are approximate.", "A shell's centre is the mean energy of the middle 80% of its filled states, over all its element's atoms, and its marks are the means around their 10% and 90% points. Its count includes its share of the bonds, so a formally empty shell has one too.", "Energies are from the Fermi level, and states are counted down to −12 eV, or −17 for Nb 4d and Se 4p. A shell may have gaps between its marks, so its centre is a mean and needn't be a level. Weight in a distant band can pull a mark far out, and the centre too.", "Densities of states are of both spins, and are converged to about 5%, except beside narrow peaks and in dips. Those at the Fermi level are averaged over about 0.1 eV, so beside a steep edge they take in its tail.", "The rest of the states lies in shells that aren't named, such as most elements' outer s, or in no orbital, as between the atoms. Most metals' empty p shells aren't projected on, so their neighbours' counts and shares take in part of that weight.", "These states are calculated without spin–orbit coupling, which would split Se 4p."], "structure": {"cell": {"a": 6.073, "c": 12.822}, "sites": [["Cu", "2b", 0, 0, 0], ["Nb", "2a", 0, 0, 0.25], ["Nb", "4c", "1/3", "2/3", 0.25], ["Se", "12k", 0.3376, 0, 0.1213]], "relaxed_in": "r²SCAN", "starting_structure": "a guess, made by putting other elements into another crystal's structure, and relaxing or resizing it with learned potentials"}, "values": {"filled_shells": {"Cu 3d": {"electrons_per_atom": 9.7, "centre_eV": -2.3, "lower_mark_eV": -3.9, "upper_mark_eV": -1.0}, "Nb 4d": {"electrons_per_atom": 4.2, "centre_eV": -2.69, "lower_mark_eV": null, "upper_mark_eV": -0.2}, "Se 4p": {"electrons_per_atom": 4.4, "centre_eV": -3.4, "lower_mark_eV": -5.4, "upper_mark_eV": -1.2}}, "states_at_the_fermi_level_per_eV_per_atom": 0.65, "mean_states_per_eV_per_atom_in_ranges_from_the_fermi_level": {"−1.5 to 0 eV": 0.64, "−0.3 to 0 eV": 0.94, "0 to 0.3 eV": 0.45, "0 to 1.5 eV": 0.13}, "shares_at_the_fermi_level_percent": {"Nb 4d": 66, "Se 4p": 21, "Cu 3d": 8, "the rest": 5}, "states_at_the_fermi_level_per_eV_per_atom_of_its_element": {"Cu 3d": 0.51, "Nb 4d": 1.45, "Se 4p": 0.23}}, "ground_state": {"method": "r²SCAN", "program": "our DFT code", "energy_above_hull_meV_per_atom": 24, "magnetic_order": "none"}, "notes_on_the_results": {"notes": ["Part of Nb 4d lies far down, among the s bands, which pull its lower mark down to −8.0 eV, so that isn't given as a value.", "Within 1.5 eV of the Fermi level the density of states, per eV and atom and averaged over about 0.1 eV, is highest (1.01) at −0.15 eV. It stays above half of that from −0.47 to +0.08 eV. Unaveraged, it is under 0.002, as in a gap or a very light band, from about +0.98 to +1.53 eV."]}, "run_times": {"this_property": ["Our DFT code, r²SCAN single point with density of states (20 atoms, 147 k-points, 845-point k-mesh for the density of states): 44 s on 16 vCPUs (Intel Xeon)."]}}